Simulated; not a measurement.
{"property": "nucleation of a metal on a surface: a small cluster, flat against heaped", "metal": "Ir", "atoms": 3, "substrate": "bare β-Mo₂N(001)", "series": ["Ir clusters on bare β-Mo₂N(001), by the number of atoms", "Clusters of 3 atoms on bare β-Mo₂N(001), by the metal", "Clusters of 3 Ir atoms, by the substrate"], "slab": "The slab was cut from the bulk crystal, with 4 atomic layers. The lowest 2 are held at the bulk's places. Its cell has 96 atoms. In r²SCAN+rVV10 this slab is slightly lower with weak magnetic moments, which may be an artefact of the functional.", "method": "Plane-wave PAW DFT, with a dipole correction, a 3×3 k-mesh and 0.15 eV of Gaussian smearing, from which the energies are extrapolated to none. PBEsol (cutoff 510 eV) chose the structures. r²SCAN+rVV10 (570 eV) and RPBE (510 eV) relaxed those again wherever they give a value, with no wider search. All are on r²SCAN+rVV10's lattice. In the DFT code each final energy had a search for lower electronic states with collinear spins, which doesn't try every magnetic order. There is no spin–orbit, zero-point or thermal term, and no vibrations were calculated. The free atom is in each method's lowest state, which needn't be the real atom's.", "search": "The learned potentials PET-MAD-S v1.6.0 and PET-OMat-S v1.0.0 (with D3) and a third one relaxed 370 random, grown and altered starts, and any that split or came within 4.3 Å of its periodic image was dropped. PBEsol at 450 eV on a 2×2 k-mesh shifted off Γ began to relax 17 of their low structures, and went on with 6, of which 4 had the full settings. A potential also chose some of the relaxations' steps, but every structure here ends on DFT's own forces (at most 0.06 eV/Å, or 0.08 in the other relaxed methods).", "definitions": "A cluster is heaped if an atom sits on top of others, or stands over 1.2 Å above one and clearly further from the slab, so an upright one counts. Any other is called flat, and can be tilted, puckered or even three-dimensional. Either may be a saddle. One under which a bond of the slab has parted counts apart, as reacted. Reactions, alloying and defects weren't searched for. But for their difference, the energies are of the lower of flat and heaped, and a positive binding is a gain.", "known_errors": "This method missed our own marks against measurements. In r²SCAN+rVV10, dimers' binding on metals had a median error of 47% (0.09 eV; always guessing the measured median gives 34%), too strong in 6 of 14, with the right sign in 10 of 11 changes over 0.1 eV. Lone atoms' binding, nearly all on metals, had a median error of 26% (0.53 eV; always guessing the measured median gives 15%), too strong in 21 of 26, with the right sign in 48 of 62 changes over 0.1 eV. Whether the flat cluster of six is the lower gave the observed wetting in 50 of 59 pairs, and wrongly said 'wets' in 9 and 'does not wet' in 0, while guessing that metals alone are wetted gets 50. No nitride, silica or passivated face was among these. A search of twice the effort from another seed, on 25 random pairs of this sort, ended over 0.1 eV lower for 8 of 129 structures and as much higher for 1 (by at most 1.2 eV, or 11% of that one's binding against free atoms). It found 6 forms that the first hadn't, and missed 3. With a denser mesh (and a metal one layer thicker) or a wider sheet, the binding per atom of 12 clusters of four against free atoms moved by at most 0.09 eV (2%). Heaped less flat moved by at most 0.11 eV (10% of its mean size), but for one case whose new search missed the lowest heap, by 2.0 eV.", "doubts": ["Some of these results are doubtful; see the notes after them."], "energies_eV": {"heaped less flat, for the whole cluster (positive if flat is lower)": {"PBEsol": 0.35, "r²SCAN+rVV10": 0.16, "RPBE": -0.41}, "binding per atom, against lone adatoms": {"PBEsol": 0.01, "r²SCAN+rVV10": 0.01, "RPBE": -0.1}, "binding of the last atom, against a lone adatom": {"PBEsol": 0.7, "r²SCAN+rVV10": 0.74, "RPBE": 0.7}, "energy per atom over the bulk metal": {"PBEsol": 1.15, "r²SCAN+rVV10": 1.15, "RPBE": 0.97}, "binding per atom, against free atoms": {"PBEsol": 7.22, "r²SCAN+rVV10": 6.43, "RPBE": 5.56}}, "agreement_on_the_sign": {"heaped less flat, for the whole cluster (positive if flat is lower)": "the methods disagree", "binding per atom, against lone adatoms": "too close to tell, as a value is within 0.04 eV of zero"}, "reacted_over_the_lowest_intact_in_PBEsol_eV": -1.38, "structures_in_PBEsol": {"surface_cell_ang": [[12.01, 0.0], [0.0, 12.01]], "flat": {"shape": "a line", "raised_atoms": 0, "distances_between_neighbours_ang": [2.69, 2.69], "each_atom's_nearest_in_the_slab_ang": ["Mo 2.45, Mo 2.54, Mo 2.73", "N 1.90", "Mo 2.50, Mo 2.51, Mo 2.53, Mo 2.71, Mo 2.82"], "heights_over_the_clean_slab's_highest_atom_but_H_ang": [1.36, 1.37, 0.79], "largest_move_of_a_slab_atom_but_H_ang": 0.66, "bader_charge_e": -1.74, "atoms'_Hirshfeld_moments_muB": [0.0, 0.0, 0.0], "moment_of_the_cell_muB": 0.0, "work_function_eV": 4.31, "binding_within_the_cluster_lifted_off_and_frozen_eV": 6.86, "binding_of_that_frozen_cluster_to_the_slab_eV": 14.81, "distance_to_its_periodic_image_ang": 6.8, "atoms_from_its_middle_ang": ["Ir 2.64 0.18 0.19", "Ir -0.02 -0.28 0.20", "Ir -2.62 0.10 -0.39"], "nearest_slab_atoms_ang": ["N 0.04 0.84 -1.34", "Mo 1.67 -1.34 -1.48", "Mo -1.29 -1.83 -1.28", "Mo -1.50 2.03 -1.51", "Mo -4.51 -1.23 -1.43", "Mo 1.76 1.94 -1.43", "Mo -4.47 1.76 -1.45", "Mo 4.44 -1.10 -1.41", "Mo -3.00 0.31 -3.17", "Mo 4.51 1.76 -1.48", "N -3.05 -2.92 -1.15", "N 3.07 -2.82 -1.25", "N -1.47 -1.19 -3.28"]}, "heaped": {"shape": "planar", "raised_atoms": 1, "distances_between_neighbours_ang": [2.36, 2.36], "each_atom's_nearest_in_the_slab_ang": ["Mo 3.29", "Mo 2.42, Mo 2.60, Mo 2.60", "Mo 2.42, Mo 2.60, Mo 2.60"], "heights_over_the_clean_slab's_highest_atom_but_H_ang": [2.93, 1.32, 1.32], "largest_move_of_a_slab_atom_but_H_ang": 0.23, "bader_charge_e": -1.44, "atoms'_Hirshfeld_moments_muB": [0.0, 0.0, 0.0], "moment_of_the_cell_muB": 0.0, "work_function_eV": 4.33, "binding_within_the_cluster_lifted_off_and_frozen_eV": 9.11, "binding_of_that_frozen_cluster_to_the_slab_eV": 12.21, "distance_to_its_periodic_image_ang": 9.9, "atoms_from_its_middle_ang": ["Ir 0.00 0.00 1.07", "Ir 1.23 1.22 -0.54", "Ir -1.22 -1.23 -0.54"], "nearest_slab_atoms_ang": ["Mo 0.00 0.00 -2.22", "Mo 0.12 2.99 -2.10", "Mo -2.99 -0.13 -2.10", "Mo -0.12 -2.99 -2.10", "Mo 2.99 0.12 -2.10", "Mo 2.97 2.96 -2.13", "Mo -2.96 -2.97 -2.13", "N -1.57 1.57 -2.06", "N 1.58 -1.58 -2.06"]}, "reacted": {"shape": "planar", "distances_between_neighbours_ang": [2.62, 2.81], "each_atom's_nearest_in_the_slab_ang": ["Mo 2.43, Mo 2.59, Mo 2.65", "N 1.99", "Mo 2.45, Mo 2.48, Mo 2.57, Mo 2.57"], "heights_over_the_clean_slab's_highest_atom_but_H_ang": [1.35, 0.95, 0.78], "slab_bonds_parted": {"Mo–N": 3}, "largest_move_of_a_slab_atom_but_H_ang": 2.03, "bader_charge_e": -1.94, "atoms'_Hirshfeld_moments_muB": [0.0, 0.0, 0.0], "moment_of_the_cell_muB": 0.0, "work_function_eV": 4.36, "distance_to_its_periodic_image_ang": 9.2, "atoms_from_its_middle_ang": ["Ir 1.80 -0.97 0.33", "Ir -0.79 -0.91 -0.08", "Ir -1.01 1.88 -0.25"], "nearest_slab_atoms_ang": ["N -2.77 -0.98 0.04", "Mo 0.89 0.68 -1.22", "Mo 0.57 -2.50 -1.36", "Mo -2.87 0.51 -1.16", "Mo 0.49 3.68 -1.31", "Mo -2.51 3.68 -1.32", "Mo 3.41 -2.33 -1.28", "Mo -2.72 -2.47 -1.25", "Mo 3.50 0.57 -1.31", "Mo -1.06 2.18 -3.05", "Mo -1.05 -0.87 -3.04", "N -4.15 2.19 -1.11", "N 2.15 2.27 -1.05", "N 2.03 -3.99 -1.09", "N -1.03 5.18 -1.06"]}}, "lone_adatom": {"binding_against_the_free_atom_eV": {"PBEsol": 7.21, "r²SCAN+rVV10": 6.41, "RPBE": 5.66}, "in_PBEsol": {"each_atom's_nearest_in_the_slab_ang": ["Mo 2.59, Mo 2.59, Mo 2.62, Mo 2.62"], "heights_over_the_clean_slab's_highest_atom_but_H_ang": [1.36], "largest_move_of_a_slab_atom_but_H_ang": 0.12, "bader_charge_e": -0.74, "atoms'_Hirshfeld_moments_muB": [0.0], "moment_of_the_cell_muB": 0.0, "work_function_eV": 3.97}}, "free_atom's_unpaired_electrons": {"PBEsol": 3.0, "r²SCAN+rVV10": 3.0, "RPBE": 3.0}, "bulk_metal_cohesive_energy_eV": {"PBEsol": 8.38, "r²SCAN+rVV10": 7.58, "RPBE": 6.53}, "clean_slab_in_PBEsol": {"work_function_eV": 3.91}, "other_runs": "Those of the lone adatom, the clean slab and the other references are in this pair's record of two atoms, and each smaller cluster's in its own.", "notes_on_the_results": {"doubts": ["With 1, 2 and 3 Ir a reacted structure lies lower in PBEsol, so the intact ones that the energies use are only metastable.", "The clean slab is magnetic in r²SCAN+rVV10, which may be an artefact, and the energies there include whatever of that magnetism the metal quenches."]}, "run_times": ["relaxations with a learned potential, and not DFT, 4 runs (99 atoms): 1 to 15 s each on one shared H100.", "search for a cluster's structures on the learned potential PET-MAD-S v1.6.0 (99 atoms): 778 s on 8 vCPUs (AMD EPYC).", "search for a cluster's structures on the learned potential PET-OMat-S v1.0.0 (99 atoms): 724 s on 8 vCPUs (AMD EPYC).", "PBEsol points of a first look at a cluster, in the DFT code, 10 runs (99 atoms): 118 to 347 s each on 16 vCPUs (AMD EPYC, Intel Xeon).", "PBEsol points of a first look at a cluster (first steps chosen on PET-MAD-S v1.6.0, corrected to them), in the DFT code, 5 runs (99 atoms): 124 to 369 s each on 16 vCPUs (AMD EPYC, Intel Xeon).", "PBEsol points of a first look at a cluster (first steps chosen on PET-OMat-S v1.0.0, corrected to them), in the DFT code, 2 runs (99 atoms): 126 to 186 s each on 16 vCPUs (AMD EPYC, Intel Xeon).", "PBEsol points that relax a cluster (first steps chosen on PET-MAD-S v1.6.0, corrected to them), in the DFT code, 5 runs (99 atoms): 160 to 352 s each on 8 vCPUs (AMD EPYC, Intel Xeon).", "PBEsol points that relax a cluster, in the DFT code (99 atoms): 187 s on 8 vCPUs (Intel Xeon).", "PBEsol points that relax a cluster, with the search for lower states (first steps chosen on PET-MAD-S v1.6.0, corrected to them), in the DFT code, 4 runs (99 atoms): 327 to 785 s each on 32 vCPUs (AMD EPYC, Intel Xeon).", "r²SCAN+rVV10 points that relax a cluster, with the search for lower states (first steps chosen on PET-MAD-S v1.6.0, corrected to them), in the DFT code, 2 runs (99 atoms): 1,689 to 1,862 s each on 32 vCPUs (AMD EPYC).", "RPBE points that relax a cluster, with the search for lower states (first steps chosen on PET-MAD-S v1.6.0, corrected to them), in the DFT code, 2 runs (99 atoms): 410 to 544 s each on 32 vCPUs (AMD EPYC).", "PBEsol single points of a cluster lifted off its slab, with the search for lower states, in the DFT code, 2 runs (3 atoms): 67 to 89 s each on 8 vCPUs (AMD EPYC, Intel Xeon)."]}